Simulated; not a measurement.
{"formula": "Mn6Si5", "space_group": "Ibam", "property": "orbital make-up of the electronic states", "method": {"name": "r²SCAN, with Löwdin's projections of the states", "program": "our DFT code", "known_error": "In our tests on 61 crystals, our DFT code and VASP agreed within 0.05 eV on a centre and 1 point on a share nine times in ten, but another choice of orbitals often changes a share by 10 to 60% of itself, and typically moves a centre by 0.1 eV, or by 0.3 for an early metal's d and 0.7 for a metal's p."}, "notes": ["Our DFT code projects the states on free atoms' orbitals, made orthogonal by Löwdin's method, and our own script averages over energy, so counts and shares are approximate.", "A shell's centre is the mean energy of the middle 80% of its filled states, over all its element's atoms, and its marks are the means around their 10% and 90% points. Its count includes its share of the bonds, so a formally empty shell has one too.", "Energies are from the Fermi level, and states are counted down to −12 eV, or −17 for Si 3p. A shell may have gaps between its marks, so its centre is a mean and needn't be a level. Weight in a distant band can pull a mark far out, and the centre too.", "Densities of states are of both spins, and are converged to about 5%, except beside narrow peaks and in dips. Those at the Fermi level are averaged over about 0.1 eV, so beside a steep edge they take in its tail.", "The rest of the states lies in shells that aren't named, such as most elements' outer s, or in no orbital, as between the atoms. Most metals' empty p shells aren't projected on, so their neighbours' counts and shares take in part of that weight.", "The remaining notes are on the crystal's structure and ground state.", "r²SCAN can give a metal moments that are too large, or that the real one lacks, and can choose the wrong order.", "r²SCAN's large moments on Mn made several metals' volumes over 5% too large in our tests."], "values": {"filled_shells": {"Mn 3d": {"electrons_per_atom": 5.9, "centre_eV": -2.53, "lower_mark_eV": -4.9, "upper_mark_eV": -0.8}, "Si 3p": {"electrons_per_atom": 3.0, "centre_eV": -4.55, "lower_mark_eV": -8.7, "upper_mark_eV": -1.7}}, "states_at_the_fermi_level_per_eV_per_atom": 0.31, "mean_states_per_eV_per_atom_in_ranges_from_the_fermi_level": {"−1.5 to 0 eV": 0.65, "−0.3 to 0 eV": 0.38, "0 to 0.3 eV": 0.33, "0 to 1.5 eV": 0.53}, "shares_at_the_fermi_level_percent": {"Mn 3d": 76, "Si 3p": 14, "the rest": 10}, "states_at_the_fermi_level_per_eV_per_atom_of_its_element": {"Mn 3d": 0.43, "Si 3p": 0.097}}, "structure": {"cell": {"a": 7.22, "b": 15.606, "c": 4.812}, "sites": [["Mn", "8g", 0, 0.3104, 0.25], ["Mn", "8j", 0.1061, 0.1446, 0], ["Mn", "8j", 0.2469, 0.4333, 0], ["Si", "4a", 0, 0, 0.25], ["Si", "8j", 0.0924, 0.5655, 0], ["Si", "8j", 0.2061, 0.7844, 0]], "relaxed_in": "r²SCAN", "starting_structure": "a guess, made by putting other elements into another crystal's structure, and relaxing or resizing it with learned potentials"}, "ground_state": {"method": "r²SCAN", "program": "our DFT code", "energy_above_hull_meV_per_atom": 8, "magnetic_order": "ferromagnetic"}, "notes_on_the_results": {"notes": ["Within 1.5 eV of the Fermi level the density of states, per eV and atom and averaged over about 0.1 eV, is highest (0.93) at the lower end of that range. Within 1.5 eV of the Fermi level it is lowest (0.31) at the Fermi level."]}, "run_times": {"this_property": ["Our DFT code, r²SCAN single point with density of states (22 atoms, 8×8×8 k-mesh, 14×14×14 k-mesh for the density of states, spin-polarised): 4.2 min on 16 vCPUs (AMD EPYC)."]}}